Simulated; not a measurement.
{"material": "R-3m SrCN₂(01-12) on Pnnm PtO₂(100)", "family": "junctions of semiconductors and insulators", "design": {"substrate": "PtO2", "film": "SrCN2", "fit": 1}, "method": "One abrupt interface between two stoichiometric slabs in vacuum, at 0 K, with the film strained to the substrate. Indices are on the axes of each space group's standard setting. Each crystal was relaxed beforehand in r²SCAN+rVV10 in VASP. The learned potential PET-MAD ranked its faces and endings, and with D3 chose the arrangement, and but for magnetic metals and some other magnets set the film's thinning and inner displacements and each slab's far face, which DFT holds as they are. r²SCAN+rVV10 in our DFT code (PAW, 480 eV, dipole correction) relaxed up to 6 Å on each side of the interface, and the same atoms of each slab alone, for up to three pairs of endings. The values are those of the pair with the highest work of separation less the cost of its two cuts, which is the potential's less what the bare slabs gain in DFT. Band edges are those of the unstrained bulk crystals in HSE06, plus any spin–orbit shift from r²SCAN in VASP, lined up by the atoms' potentials in each slab's middle, and followed to the interface along any field there.", "check_against_measurements": {"summary": "The valence offsets were compared with published measurements on 103 pairs, whatever face was measured, and the conduction offsets on 40, many of them derived from measured gaps. They were 0.91 and 0.93 eV off (root mean square). Half of the valence offsets were within 0.38 eV, but 19 missed by over 1 eV, and the worst by 3.9 eV. Sorted afterwards, those with a face that is said to be made neutral by a partly filled plane, or with a warning of a field, did no better than predicting no change, and those with a gap of over 6 eV were about 1.2 eV off. The work and the dipole are unchecked. About a fifth of the library was added after this comparison: most of its magnets, ordered alloys and semimetals, every crystal of over 24 atoms, and those with Pr, Nd or a noble gas.", "properties": {"valence offset": {"bar": "missed, with a mean error in a change of 0.92 eV, against a bar of 0.35 and 1.76 for predicting no change", "least_change_taken_as_resolved": "0.95 eV"}, "conduction offset": {"bar": "missed, with a mean error in a change of 0.70 eV, against a bar of 0.35 and 1.42 for predicting no change", "least_change_taken_as_resolved": "0.95 eV"}}}, "known_limit": "Our DFT code often warns that a k-mesh, which is shifted off Γ, lacks the crystal's symmetry. For 107 bulk crystals with that warning, the HSE06 gaps were within 0.1 eV of VASP's. Its effect on the slabs is untested.", "warnings": ["Nothing tests how far the two crystals would react in time, or whether this interface could be grown. Other faces, endings or oxygen contents can give very different values."], "caution": "Some of these results are doubtful; see the notes after them.", "substrate": {"formula": "PtO2", "space_group": "Pnnm", "lattice_lengths_A": [4.501, 4.525, 3.154], "face": "(100)", "cells_in_the_ending": 1, "outer_planes_before_relaxing": "O, Pt at 0.6 Å, O at 1.3 Å, O at 2.3 Å", "on_the_relaxed_bare_face": "each element's outermost atom lies at a depth of 0.0 Å for O and 0.9 Å for Pt", "hse06_gap_eV": 2.11, "r2scan_rvv10_gap_without_spin_orbit_coupling_eV": 0.87, "spin_orbit_coupling_included": true, "bare_ionisation_energy_eV": 8.12, "bare_electron_affinity_eV": 6.01}, "film": {"formula": "SrCN2", "space_group": "R-3m", "lattice_lengths_A": [3.952, 3.952, 15.122], "face": "(01-12)", "cells_in_the_ending": 1, "outer_planes_before_relaxing": "N, SrC at 0.5 Å, N at 1.0 Å", "on_the_relaxed_bare_face": "each element's outermost atom lies at a depth of 0.0 Å for N, 0.4 Å for C and 0.4 Å for Sr", "note": "The lattice lengths are the unstrained crystal's, and the bare levels the strained film's.", "hse06_gap_eV": 4.41, "r2scan_rvv10_gap_without_spin_orbit_coupling_eV": 3.46, "spin_orbit_coupling_included": true, "bare_ionisation_energy_eV": 5.15, "bare_electron_affinity_eV": 0.74}, "fit": "2 cells of SrCN₂(01-12) on 3 of PtO₂(100), with [01-1-1] along [01-1], in 42.8 Å² and 138 atoms; the film is strained by −0.1% and −2.0% in the plane and +1.0% along its normal", "values": {"valence_offset_eV": -0.27, "conduction_offset_eV": 2.03, "work_of_separation_J_per_m2": 1.47, "shortest_distance_across_A": 2.06, "interface_dipole_eV": -3.24, "alignment": "straddling (type I), with the lower conduction edge in PtO₂ and the higher valence edge in PtO₂"}, "standard_errors": {}, "definitions": {"valence_offset_eV": "The film's valence edge less the substrate's.", "conduction_offset_eV": "The film's conduction edge less the substrate's.", "work_of_separation_J_per_m2": "The energy to part the interface into two relaxed slabs, with the film still strained.", "shortest_distance_across_A": "The shortest distance between an atom of the substrate and one of the film.", "interface_dipole_eV": "How far joining raises the film's levels against the substrate's, from where a common vacuum level puts them."}, "search": ["the learned potential PET-MAD, with D3's dispersion, relaxed 32 placings, and has a work of separation of 1.40 J/m² for this one", "PtO₂ ends, before relaxing and in one cell of its face, in O, Pt at 0.6 Å, O at 1.3 Å, O at 2.3 Å", "SrCN₂ ends, before relaxing and in one cell of its face, in N, SrC at 0.5 Å, N at 1.0 Å"], "other_endings": [], "bonding": "shortest distance across 2.06 Å (N–Pt, the film's atom first); contacts within 1.17 times their covalent radii and 0.7 Å of both atoms' shortest: N–Pt 4.7 per nm² at 2.06–2.08 Å, Sr–O 9.3 per nm² at 2.40–3.03 Å", "structure": {"cell_A": [[3.154, 4.525, 0.0], [-6.309, 4.525, 0.0], [0.0, 0.0, 53.76]], "symbols": "O Pt O O Pt O O Pt O O Pt O O Pt O O Pt O O Pt O O Pt O O Pt O O Pt O O Pt O O Pt O O Pt O O Pt O O Pt O O Pt O O Pt O O Pt O O Pt O O Pt O O Pt O O Pt O O Pt O O Pt O O Pt O O Pt O O Pt O O Pt O O Pt O O Pt O N Sr C N N Sr C N N Sr C N N Sr C N N Sr C N N Sr C N N Sr C N N Sr C N N Sr C N N Sr C N N Sr C N N Sr C N", "substrate_atoms": 90, "positions_from_the_learned_potential_A": [[-3.15, 5.97, 6.91], [-1.58, 6.8, 7.75], [-3.16, 7.9, 8.37], [-1.58, 5.62, 9.34], [-3.15, 4.52, 9.99], [-4.73, 3.44, 10.64], [-3.15, 5.71, 11.6], [-1.58, 6.79, 12.24], [-3.15, 7.87, 12.87], [-1.58, 5.61, 13.87], [-3.15, 4.52, 14.49], [-4.73, 3.44, 15.12], [-3.15, 5.7, 16.12], [-1.58, 6.79, 16.75], [-3.15, 7.87, 17.37], [-1.58, 5.61, 18.37], [-3.15, 4.52, 19.0], [-4.73, 3.44, 19.62], [-3.15, 5.7, 20.62], [-1.58, 6.79, 21.25], [-3.15, 7.87, 21.88], [-1.58, 5.61, 22.87], [-3.15, 4.53, 23.49], [-4.73, 3.45, 24.13], [-3.14, 5.71, 25.09], [-1.59, 6.8, 25.75], [-3.16, 7.89, 26.4], [-1.59, 5.64, 27.38], [-3.14, 4.45, 28.05], [-4.8, 3.51, 28.7], [0.0, 1.44, 6.91], [1.57, 2.27, 7.75], [-0.0, 3.37, 8.37], [-4.73, 5.62, 9.34], [-3.15, 9.05, 9.99], [1.58, 3.44, 10.64], [0.0, 1.19, 11.6], [1.58, 2.26, 12.24], [0.0, 3.35, 12.87], [-4.73, 5.61, 13.87], [0.0, 0.0, 14.49], [1.58, 3.44, 15.12], [0.0, 1.18, 16.12], [1.58, 2.26, 16.75], [0.0, 3.35, 17.37], [-4.73, 5.61, 18.37], [0.0, 0.0, 19.0], [1.58, 3.44, 19.62], [0.0, 1.18, 20.62], [1.58, 2.26, 21.25], [0.0, 3.35, 21.88], [-4.73, 5.61, 22.87], [-3.15, 9.05, 23.49], [1.58, 3.44, 24.13], [0.0, 1.17, 25.11], [-4.71, 6.78, 25.74], [0.01, 3.31, 26.34], [-4.68, 5.64, 27.38], [0.01, 0.1, 27.99], [1.56, 3.68, 28.79], [0.0, 5.97, 6.91], [-1.58, 2.27, 7.75], [-3.16, 3.37, 8.37], [1.58, 5.62, 9.34], [0.0, 4.52, 9.99], [-1.58, 3.44, 10.64], [0.0, 5.71, 11.6], [-1.58, 2.26, 12.24], [-3.15, 3.35, 12.87], [1.58, 5.61, 13.87], [-0.0, 4.52, 14.49], [-1.58, 3.44, 15.12], [0.0, 5.7, 16.12], [-1.58, 2.26, 16.75], [-3.15, 3.35, 17.37], [1.58, 5.61, 18.37], [-0.0, 4.52, 19.0], [-1.58, 3.44, 19.62], [0.0, 5.7, 20.62], [-1.58, 2.26, 21.25], [-3.15, 3.35, 21.88], [1.58, 5.61, 22.87], [-0.0, 4.52, 23.49], [-1.58, 3.44, 24.1], [-0.02, 5.71, 25.1], [-1.59, 2.28, 25.72], [-3.16, 3.38, 26.34], [-1.6, 1.17, 27.34], [0.01, 4.57, 27.89], [-1.5, 3.49, 28.66], [-1.92, 2.91, 46.85], [-1.25, 7.31, 46.41], [-4.44, 6.13, 46.45], [-3.79, 7.09, 46.02], [-1.16, 7.43, 43.85], [-3.71, 7.22, 43.37], [-3.7, 3.83, 43.33], [-3.09, 4.75, 42.81], [-0.39, 5.16, 40.74], [-2.97, 4.97, 40.2], [-2.97, 8.36, 40.2], [-5.55, 4.78, 39.66], [-2.77, 5.13, 37.59], [-5.35, 4.94, 37.05], [-2.2, 6.07, 37.05], [-1.62, 7.02, 36.5], [-2.11, 2.83, 34.49], [-1.47, 7.15, 33.91], [-4.6, 6.1, 33.71], [-4.01, 6.98, 33.08], [-4.1, 3.54, 31.63], [-3.21, 7.41, 30.5], [-3.6, 4.26, 30.81], [-3.01, 5.05, 30.03], [-5.07, 5.17, 46.85], [1.91, 5.04, 46.41], [-1.28, 3.86, 46.45], [-0.64, 4.83, 46.02], [1.99, 5.17, 43.85], [-0.55, 4.96, 43.37], [-0.55, 1.57, 43.33], [0.06, 2.49, 42.81], [-3.54, 7.42, 40.74], [0.19, 2.7, 40.2], [0.19, 6.1, 40.2], [-2.39, 2.51, 39.66], [0.38, 2.87, 37.59], [-2.2, 2.68, 37.05], [0.96, 3.81, 37.05], [1.54, 4.75, 36.5], [-5.19, 5.23, 34.36], [1.68, 4.9, 33.91], [-1.5, 3.74, 33.93], [-0.87, 4.62, 33.35], [1.47, 5.39, 31.39], [-0.62, 3.82, 30.86], [-0.85, 1.01, 30.52], [0.07, 1.22, 29.72]], "relaxed_positions_A": [[-3.15, 5.97, 6.91], [-1.58, 6.8, 7.75], [-3.16, 7.9, 8.37], [-1.58, 5.62, 9.34], [-3.15, 4.52, 9.99], [-4.73, 3.44, 10.64], [-3.15, 5.71, 11.6], [-1.58, 6.79, 12.24], [-3.15, 7.87, 12.87], [-1.58, 5.61, 13.87], [-3.15, 4.52, 14.49], [-4.73, 3.44, 15.12], [-3.15, 5.7, 16.12], [-1.58, 6.79, 16.75], [-3.15, 7.87, 17.37], [-1.58, 5.61, 18.37], [-3.15, 4.52, 19.0], [-4.73, 3.44, 19.62], [-3.15, 5.7, 20.62], [-1.58, 6.79, 21.25], [-3.15, 7.87, 21.88], [-1.58, 5.61, 22.87], [-3.15, 4.53, 23.49], [-4.73, 3.45, 24.12], [-3.14, 5.71, 25.1], [-1.58, 6.8, 25.74], [-3.15, 7.88, 26.37], [-1.56, 5.61, 27.36], [-3.12, 4.45, 28.02], [-4.77, 3.48, 28.67], [0.0, 1.44, 6.91], [1.57, 2.27, 7.75], [-0.0, 3.37, 8.37], [-4.73, 5.62, 9.34], [-3.15, 9.05, 9.99], [1.58, 3.44, 10.64], [0.0, 1.19, 11.6], [1.58, 2.26, 12.24], [0.0, 3.35, 12.87], [-4.73, 5.61, 13.87], [0.0, 0.0, 14.49], [1.58, 3.44, 15.12], [0.0, 1.18, 16.12], [1.58, 2.26, 16.75], [0.0, 3.35, 17.37], [-4.73, 5.61, 18.37], [0.0, 0.0, 19.0], [1.58, 3.44, 19.62], [0.0, 1.18, 20.62], [1.58, 2.26, 21.25], [0.0, 3.35, 21.88], [-4.73, 5.61, 22.87], [-3.15, 9.05, 23.49], [1.58, 3.44, 24.12], [0.0, 1.16, 25.12], [-4.71, 6.77, 25.74], [0.01, 3.3, 26.31], [-4.67, 5.65, 27.4], [0.03, 0.07, 27.98], [1.58, 3.65, 28.78], [0.0, 5.97, 6.91], [-1.58, 2.27, 7.75], [-3.16, 3.37, 8.37], [1.58, 5.62, 9.34], [0.0, 4.52, 9.99], [-1.58, 3.44, 10.64], [0.0, 5.71, 11.6], [-1.58, 2.26, 12.24], [-3.15, 3.35, 12.87], [1.58, 5.61, 13.87], [0.0, 4.52, 14.49], [-1.58, 3.44, 15.12], [0.0, 5.7, 16.12], [-1.58, 2.26, 16.75], [-3.15, 3.35, 17.37], [1.58, 5.61, 18.37], [0.0, 4.52, 19.0], [-1.58, 3.44, 19.62], [0.0, 5.7, 20.62], [-1.58, 2.26, 21.25], [-3.15, 3.35, 21.88], [1.58, 5.61, 22.87], [0.0, 4.53, 23.49], [-1.58, 3.44, 24.1], [-0.01, 5.71, 25.1], [-1.59, 2.27, 25.72], [-3.16, 3.39, 26.3], [-1.6, 1.13, 27.34], [0.03, 4.53, 27.85], [-1.5, 3.43, 28.6], [-1.95, 2.89, 46.81], [-1.28, 7.29, 46.37], [-4.47, 6.11, 46.41], [-3.82, 7.08, 45.98], [-1.2, 7.41, 43.81], [-3.74, 7.2, 43.33], [-3.74, 3.82, 43.29], [-3.12, 4.74, 42.77], [-0.42, 5.14, 40.7], [-3.0, 4.95, 40.16], [-3.0, 8.34, 40.16], [-5.58, 4.76, 39.61], [-2.8, 5.12, 37.55], [-5.38, 4.93, 37.01], [-2.23, 6.06, 37.01], [-1.65, 7.0, 36.46], [-2.11, 2.84, 34.46], [-1.48, 7.16, 33.87], [-4.62, 6.1, 33.71], [-4.03, 6.99, 33.08], [-4.11, 3.62, 31.61], [-3.21, 7.43, 30.51], [-3.59, 4.32, 30.79], [-2.96, 5.08, 30.0], [-5.1, 5.16, 46.81], [1.88, 5.03, 46.37], [-1.31, 3.85, 46.41], [-0.67, 4.82, 45.98], [1.96, 5.15, 43.81], [-0.58, 4.94, 43.33], [-0.58, 1.55, 43.29], [0.03, 2.48, 42.77], [-3.58, 7.4, 40.7], [0.16, 2.69, 40.16], [0.15, 6.08, 40.16], [-2.42, 2.5, 39.61], [0.35, 2.86, 37.55], [-2.23, 2.67, 37.01], [0.93, 3.8, 37.01], [1.5, 4.74, 36.46], [-5.21, 5.23, 34.35], [1.66, 4.91, 33.87], [-1.51, 3.75, 33.9], [-0.89, 4.65, 33.32], [1.45, 5.44, 31.36], [-0.67, 3.82, 30.81], [-0.85, 1.03, 30.5], [0.1, 1.19, 29.71]], "largest_force_eV_per_A": 0.03}, "notes_on_the_results": {"warnings": ["Alone, the slab of PtO₂ has states deep in its gap, as a face that isn't fully reconstructed does. Its bare levels, the dipole and the work may therefore be far from a real surface's, and so may the line-up where the crystals hardly bond.", "The joined cell has next to no gap in r²SCAN, so the offsets depend on how the states there are filled.", "The joined cell has rearranged, moving an atom of N in SrCN₂ by 1.3 Å, and another search could end elsewhere."]}, "run_times": ["structure search with the learned potential PET-MAD and D3 (138 atoms): 312 s on 16 vCPUs (Intel Xeon).", "r²SCAN+rVV10 potentials and edges of a bulk crystal in our DFT code, 2 runs (4 to 6 atoms): 5 to 8 s each on 16 vCPUs (AMD EPYC).", "HSE06 band edges of a bulk crystal in our DFT code, 2 runs (4 to 6 atoms): 6 s each on 16 vCPUs (AMD EPYC).", "r²SCAN+rVV10 relaxation of a slab in our DFT code, 3 runs (48 to 138 atoms): 50 to 406 s each on 16 vCPUs (Intel Xeon).", "r²SCAN+rVV10 single point of a slab in our DFT code, 3 runs (48 to 138 atoms): 30 to 233 s each on 16 vCPUs (Intel Xeon)."]}